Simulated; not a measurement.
{"material": "F-43m BP(110) on P2₁3 FeSi(110)", "family": "junctions of semiconductors and insulators", "design": {"substrate": "FeSi", "film": "BP", "fit": 1}, "method": "One abrupt interface between two stoichiometric slabs in vacuum, at 0 K, with the film strained to the substrate. Indices are on the axes of each space group's standard setting. Each crystal was relaxed beforehand in r²SCAN+rVV10 in VASP. The learned potential PET-MAD ranked its faces and endings, and with D3 chose the arrangement, and but for magnetic metals and some other magnets set the film's thinning and inner displacements and each slab's far face, which DFT holds as they are. r²SCAN+rVV10 in our DFT code (PAW, 480 eV, dipole correction) relaxed up to 6 Å on each side of the interface, and the same atoms of each slab alone, for up to three pairs of endings. The values are those of the pair with the highest work of separation less the cost of its two cuts, which is the potential's less what the bare slabs gain in DFT. Band edges are those of the unstrained bulk crystals in HSE06, plus any spin–orbit shift from r²SCAN in VASP, lined up by the atoms' potentials in each slab's middle, and followed to the interface along any field there.", "check_against_measurements": {"summary": "The valence offsets were compared with published measurements on 103 pairs, whatever face was measured, and the conduction offsets on 40, many of them derived from measured gaps. They were 0.91 and 0.93 eV off (root mean square). Half of the valence offsets were within 0.38 eV, but 19 missed by over 1 eV, and the worst by 3.9 eV. Sorted afterwards, those with a face that is said to be made neutral by a partly filled plane, or with a warning of a field, did no better than predicting no change, and those with a gap of over 6 eV were about 1.2 eV off. The work and the dipole are unchecked. About a fifth of the library was added after this comparison: most of its magnets, ordered alloys and semimetals, every crystal of over 24 atoms, and those with Pr, Nd or a noble gas.", "properties": {"valence offset": {"bar": "missed, with a mean error in a change of 0.92 eV, against a bar of 0.35 and 1.76 for predicting no change", "least_change_taken_as_resolved": "0.95 eV"}, "conduction offset": {"bar": "missed, with a mean error in a change of 0.70 eV, against a bar of 0.35 and 1.42 for predicting no change", "least_change_taken_as_resolved": "0.95 eV"}}}, "known_limit": "Our DFT code often warns that a k-mesh, which is shifted off Γ, lacks the crystal's symmetry. For 107 bulk crystals with that warning, the HSE06 gaps were within 0.1 eV of VASP's. Its effect on the slabs is untested.", "warnings": ["FeSi is taken to have no magnetic order, and so has no spin here, whether or not r²SCAN would give it a moment.", "Nothing tests how far the two crystals would react in time, or whether this interface could be grown. Other faces, endings or oxygen contents can give very different values."], "caution": "Some of these results are doubtful; see the notes after them.", "substrate": {"formula": "FeSi", "space_group": "P2_13", "lattice_lengths_A": [4.399, 4.399, 4.399], "face": "(110)", "cells_in_the_ending": 1, "outer_planes_before_relaxing": "Si, FeSi at 0.6 Å, Fe₂ at 1.3 Å, FeSi at 2.1 Å", "on_the_relaxed_bare_face": "each element's outermost atom lies at a depth of 0.0 Å for Si and 0.6 Å for Fe", "hse06_gap_eV": 1.46, "r2scan_rvv10_gap_without_spin_orbit_coupling_eV": 0.33, "spin_orbit_coupling_included": false, "bare_ionisation_energy_eV": 5.96, "bare_electron_affinity_eV": 4.5}, "film": {"formula": "BP", "space_group": "F-43m", "lattice_lengths_A": [4.527, 4.527, 4.527], "face": "(110)", "cells_in_the_ending": 1, "outer_planes_before_relaxing": "BP, BP at 1.6 Å", "on_the_relaxed_bare_face": "each element's outermost atom lies at a depth of 0.0 Å for P and 0.5 Å for B", "note": "The lattice lengths are the unstrained crystal's, and the bare levels the strained film's.", "hse06_gap_eV": 1.95, "r2scan_rvv10_gap_without_spin_orbit_coupling_eV": 1.38, "spin_orbit_coupling_included": false, "bare_ionisation_energy_eV": 5.85, "bare_electron_affinity_eV": 3.9}, "fit": "2 cells of BP(110) on 1 of FeSi(110), with [001] along [001], in 27.4 Å² and 120 atoms; the film is strained by −2.8% and −2.8% in the plane and +1.1% along its normal", "values": {"valence_offset_eV": -0.03, "conduction_offset_eV": 0.46, "work_of_separation_J_per_m2": 2.92, "shortest_distance_across_A": 1.96, "interface_dipole_eV": -0.14, "alignment": "between types I and II, as the two valence edges are nearly level"}, "standard_errors": {}, "definitions": {"valence_offset_eV": "The film's valence edge less the substrate's.", "conduction_offset_eV": "The film's conduction edge less the substrate's.", "work_of_separation_J_per_m2": "The energy to part the interface into two relaxed slabs, with the film still strained.", "shortest_distance_across_A": "The shortest distance between an atom of the substrate and one of the film.", "interface_dipole_eV": "How far joining raises the film's levels against the substrate's, from where a common vacuum level puts them."}, "search": ["the learned potential PET-MAD, with D3's dispersion, relaxed 32 placings, and has a work of separation of 3.22 J/m² for this one", "FeSi ends, before relaxing and in one cell of its face, in Si, FeSi at 0.6 Å, Fe₂ at 1.3 Å, FeSi at 2.1 Å", "BP ends, before relaxing and in one cell of its face, in BP, BP at 1.6 Å"], "other_endings": [], "bonding": "shortest distance across 1.96 Å (B–Si, the film's atom first); contacts within 1.17 times their covalent radii and 0.7 Å of both atoms' shortest: B–Si 3.7 per nm² at 1.96 Å, P–Fe 11.0 per nm² at 2.16–2.75 Å, B–Fe 7.3 per nm² at 2.21–2.28 Å, P–Si 3.7 per nm² at 2.52 Å", "structure": {"cell_A": [[4.399, 0.0, 0.0], [0.0, 6.221, 0.0], [0.0, 0.0, 60.48]], "symbols": "Si Fe Si Fe Fe Fe Si Si Si Fe Si Fe Fe Fe Si Si Si Fe Si Fe Fe Fe Si Si Si Fe Si Fe Fe Fe Si Si Si Fe Si Fe Fe Fe Si Si Si Fe Si Fe Fe Fe Si Si Si Fe Si Fe Fe Fe Si Si Si Fe Si Fe Fe Fe Si Si B P B P B P B P B P B P B P B P B P B P B P B P B P B P B P B P B P B P B P B P B P B P B P B P B P B P B P B P", "substrate_atoms": 64, "positions_from_the_learned_potential_A": [[2.65, 6.09, 6.92], [0.47, 5.55, 7.49], [1.75, 3.68, 7.51], [3.93, 3.19, 8.14], [1.73, 1.53, 8.3], [2.7, 5.34, 9.05], [3.98, 1.02, 8.83], [0.41, 4.69, 9.58], [2.61, 3.08, 9.95], [0.48, 2.4, 10.52], [1.8, 0.59, 10.52], [3.91, 0.01, 11.23], [1.71, 4.66, 11.4], [2.69, 2.25, 12.08], [3.99, 4.09, 12.08], [0.4, 1.56, 12.64], [2.6, 0.0, 13.06], [0.5, 5.52, 13.63], [1.8, 3.68, 13.63], [3.9, 3.11, 14.33], [1.7, 1.56, 14.48], [2.7, 5.37, 15.18], [4.0, 0.99, 15.18], [0.4, 4.67, 15.75], [2.6, 3.11, 16.17], [0.5, 2.41, 16.74], [1.8, 0.57, 16.74], [3.9, 0.0, 17.44], [1.7, 4.67, 17.59], [2.7, 2.26, 18.29], [4.0, 4.1, 18.29], [0.4, 1.56, 18.86], [2.6, 0.0, 19.28], [0.5, 5.52, 19.85], [1.8, 3.68, 19.85], [3.9, 3.11, 20.55], [1.7, 1.56, 20.7], [2.7, 5.37, 21.4], [4.0, 0.99, 21.4], [0.4, 4.67, 21.97], [2.6, 3.11, 22.39], [0.5, 2.41, 22.96], [1.8, 0.57, 22.96], [3.9, 0.0, 23.66], [1.7, 4.67, 23.81], [2.7, 2.26, 24.51], [4.0, 4.1, 24.51], [0.4, 1.56, 25.08], [2.6, 0.0, 25.5], [0.5, 5.52, 26.07], [1.79, 3.68, 26.05], [3.91, 3.13, 26.75], [1.7, 1.55, 26.92], [2.7, 5.37, 27.63], [3.97, 0.99, 27.61], [0.42, 4.69, 28.19], [2.6, 3.14, 28.56], [0.51, 2.42, 29.08], [1.75, 0.52, 29.2], [3.82, 0.04, 30.03], [1.69, 4.62, 30.09], [2.77, 2.26, 30.68], [4.03, 4.11, 30.57], [0.48, 1.63, 31.09], [4.26, 0.29, 53.06], [0.81, 4.96, 53.56], [1.8, 4.96, 51.79], [2.91, 0.29, 51.75], [4.0, 0.29, 50.13], [0.72, 4.96, 50.15], [1.8, 4.96, 48.52], [2.92, 0.29, 48.52], [4.0, 0.29, 46.91], [0.72, 4.96, 46.91], [1.8, 4.96, 45.29], [2.92, 0.29, 45.29], [4.0, 0.29, 43.67], [0.72, 4.96, 43.67], [1.8, 4.96, 42.06], [2.92, 0.29, 42.05], [4.0, 0.29, 40.44], [0.72, 4.96, 40.44], [1.8, 4.96, 38.82], [2.92, 0.29, 38.82], [4.0, 0.29, 37.2], [0.72, 4.96, 37.19], [1.8, 4.97, 35.56], [2.92, 0.29, 35.57], [3.99, 0.29, 33.94], [0.71, 4.98, 33.92], [1.77, 4.96, 32.29], [2.95, 0.26, 32.22], [4.26, 3.41, 53.06], [0.81, 1.85, 53.56], [1.8, 1.85, 51.79], [2.91, 3.4, 51.75], [4.0, 3.4, 50.13], [0.72, 1.85, 50.15], [1.8, 1.85, 48.52], [2.92, 3.4, 48.52], [4.0, 3.4, 46.91], [0.72, 1.85, 46.91], [1.8, 1.85, 45.29], [2.92, 3.4, 45.29], [4.0, 3.4, 43.67], [0.72, 1.85, 43.67], [1.8, 1.85, 42.06], [2.92, 3.4, 42.05], [4.0, 3.4, 40.44], [0.72, 1.85, 40.44], [1.8, 1.85, 38.82], [2.92, 3.4, 38.82], [4.0, 3.41, 37.22], [0.71, 1.85, 37.22], [1.81, 1.85, 35.63], [2.92, 3.41, 35.61], [4.03, 3.4, 34.02], [0.72, 1.83, 34.04], [1.81, 1.81, 32.51], [2.85, 3.43, 32.51]], "relaxed_positions_A": [[2.65, 6.09, 6.92], [0.47, 5.55, 7.49], [1.75, 3.68, 7.51], [3.93, 3.19, 8.14], [1.73, 1.53, 8.3], [2.7, 5.34, 9.05], [3.98, 1.02, 8.83], [0.41, 4.69, 9.58], [2.61, 3.08, 9.95], [0.48, 2.4, 10.52], [1.8, 0.59, 10.52], [3.91, 0.01, 11.23], [1.71, 4.66, 11.4], [2.69, 2.25, 12.08], [3.99, 4.09, 12.08], [0.4, 1.56, 12.64], [2.6, 0.0, 13.06], [0.5, 5.52, 13.63], [1.8, 3.68, 13.63], [3.9, 3.11, 14.33], [1.7, 1.56, 14.48], [2.7, 5.37, 15.18], [4.0, 0.99, 15.18], [0.4, 4.67, 15.75], [2.6, 3.11, 16.17], [0.5, 2.41, 16.74], [1.8, 0.57, 16.74], [3.9, 0.0, 17.44], [1.7, 4.67, 17.59], [2.7, 2.26, 18.29], [4.0, 4.1, 18.29], [0.4, 1.56, 18.86], [2.6, 0.0, 19.28], [0.5, 5.52, 19.85], [1.8, 3.68, 19.85], [3.9, 3.11, 20.55], [1.7, 1.56, 20.7], [2.7, 5.37, 21.4], [4.0, 0.99, 21.4], [0.4, 4.67, 21.97], [2.6, 3.11, 22.39], [0.5, 2.41, 22.96], [1.8, 0.57, 22.96], [3.9, 0.0, 23.66], [1.7, 4.67, 23.81], [2.7, 2.26, 24.51], [4.0, 4.1, 24.51], [0.4, 1.56, 25.08], [2.6, 0.0, 25.5], [0.5, 5.53, 26.07], [1.79, 3.69, 26.06], [3.9, 3.14, 26.75], [1.7, 1.56, 26.92], [2.7, 5.39, 27.64], [3.98, 1.0, 27.62], [0.43, 4.71, 28.2], [2.6, 3.17, 28.57], [0.5, 2.46, 29.09], [1.77, 0.56, 29.21], [3.81, 0.04, 30.05], [1.71, 4.66, 30.1], [2.79, 2.34, 30.67], [4.07, 4.14, 30.6], [0.46, 1.64, 31.11], [4.22, 0.17, 53.13], [0.77, 4.84, 53.63], [1.76, 4.84, 51.85], [2.87, 0.17, 51.82], [3.96, 0.17, 50.19], [0.68, 4.84, 50.21], [1.76, 4.84, 48.59], [2.88, 0.17, 48.59], [3.96, 0.17, 46.97], [0.68, 4.84, 46.97], [1.76, 4.84, 45.36], [2.88, 0.17, 45.36], [3.96, 0.17, 43.74], [0.68, 4.84, 43.74], [1.76, 4.84, 42.12], [2.88, 0.17, 42.12], [3.96, 0.17, 40.5], [0.68, 4.84, 40.5], [1.76, 4.84, 38.89], [2.88, 0.17, 38.89], [3.96, 0.17, 37.26], [0.68, 4.84, 37.26], [1.76, 4.84, 35.64], [2.88, 0.17, 35.63], [3.94, 0.16, 33.99], [0.67, 4.85, 34.01], [1.7, 4.81, 32.37], [2.9, 0.1, 32.27], [4.22, 3.28, 53.13], [0.77, 1.73, 53.63], [1.76, 1.73, 51.85], [2.87, 3.28, 51.82], [3.96, 3.28, 50.19], [0.68, 1.73, 50.21], [1.76, 1.73, 48.59], [2.88, 3.28, 48.59], [3.96, 3.28, 46.97], [0.68, 1.73, 46.97], [1.76, 1.73, 45.36], [2.88, 3.28, 45.36], [3.96, 3.28, 43.74], [0.68, 1.73, 43.74], [1.76, 1.73, 42.12], [2.88, 3.28, 42.12], [3.96, 3.28, 40.5], [0.68, 1.73, 40.5], [1.76, 1.73, 38.89], [2.88, 3.28, 38.89], [3.96, 3.28, 37.28], [0.68, 1.72, 37.28], [1.76, 1.72, 35.68], [2.87, 3.28, 35.68], [3.99, 3.28, 34.09], [0.67, 1.7, 34.08], [1.8, 1.66, 32.53], [2.79, 3.3, 32.61]], "largest_force_eV_per_A": 0.052}, "notes_on_the_results": {"warnings": ["Alone, the slab of FeSi has states deep in its gap, as a face that isn't fully reconstructed does. Its bare levels, the dipole and the work may therefore be far from a real surface's, and so may the line-up where the crystals hardly bond.", "The joined cell has next to no gap in r²SCAN, so the offsets depend on how the states there are filled."]}, "run_times": ["structure search with the learned potential PET-MAD and D3 (120 atoms): 247 s on 16 vCPUs (AMD EPYC).", "r²SCAN+rVV10 potentials and edges of a bulk crystal in our DFT code, 2 runs (2 to 8 atoms): 6 s each on 16 vCPUs (AMD EPYC, Intel Xeon).", "HSE06 band edges of a bulk crystal in our DFT code, 2 runs (2 to 8 atoms): 7 to 10 s each on 16 vCPUs (AMD EPYC, Intel Xeon).", "r²SCAN+rVV10 relaxation of a slab in our DFT code, 3 runs (56 to 120 atoms): 62 to 682 s each on 16 vCPUs (AMD EPYC, Intel Xeon).", "r²SCAN+rVV10 single point of a slab in our DFT code, 3 runs (56 to 120 atoms): 35 to 161 s each on 16 vCPUs (AMD EPYC, Intel Xeon)."]}